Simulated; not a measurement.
{"film": "amorphous Ga–Zn oxide (Ga:Zn = 1:5)", "defect": "one added O", "series": "Added O atoms in amorphous Ga–Zn oxide (Ga:Zn = 1:5), from site to site", "method": "Plane-wave PAW DFT in our DFT code, at the one k-point (¼, ¼, ¼) and at the film's own fixed lattice. r²SCAN found the structures, with the middle of a smooth cutoff at 330 eV in the searches and then at 540 eV. HSE06, DD-PBE0 and HISS are single points at those structures, at 510 eV. DD-PBE0 has 1/ε∞ = 0.288 of exact exchange, by the film's calculated ε∞, and HISS is a double range-separated hybrid. An even number of electrons was relaxed without spin, and then tested for a lower magnetic state in r²SCAN, but in the hybrids only at a peroxide's saddles with a narrow gap. \"HSE06, relaxed\" is no single point, but has each structure converged again in HSE06. At each charge DFT relaxed starting structures about the site. Where a first round of those gave a form of the wanted sort, with an even number of electrons, a learned potential proposed more. The lowest form of that sort was taken, which needn't be the lowest in the cell. Where hops were searched, it then settled, step by step, into any lower minimum that it reaches with its charge kept, either over less than 0.2 eV or, if that minimum is no hop away, by a way no higher than its lowest hop. The film wasn't annealed about it. At −2 the added O is an oxide ion like the rest, and is taken to be the one that is left over when all O are matched to the perfect film's sites by the least movement. At 0 two O are bonded, as a peroxide. The first starts lay within about 3.5 Å of the chosen O, and were followed wherever they relaxed to. The charge −1, which has one hole within 4.2 Å of the added O, was searched from their forms. A single hole counts as trapped if two atoms have at least 0.45 of its spin in r²SCAN, by Hirshfeld's moments. r²SCAN tends to spread a hole, and to distort the film too little about it. It may find none where a hybrid would, and the hybrids' single points may bind one too weakly. That, or a missed form, would make the correlation energy U too low. So a hole was also relaxed in HSE06 directly, with the metals pushed back from one O near the defect, and the spin set there. It began from r²SCAN's lowest minimum, or from the form with no hole, and r²SCAN's starts may include its result. In \"HSE06, relaxed\", levels and comparisons between sites take the lower of the two forms, unless that hole went over 4.2 Å away. Where it's over 0.1 eV the lower, those comparisons leave out the other methods' values that involve this charge, as a film's means always do. They leave out those values in every method where HSE06's hole didn't stay at the defect, and r²SCAN's lies over 0.2 eV above one that spread or went elsewhere. A hop moves the defect by over 1.5 Å, or changes which anions are bonded to each other. It keeps its charge all the way, and in r²SCAN has a barrier back of at least 0.15 eV. Ways on which the charge leaves for a band weren't aimed at, and don't count. An oxide ion often moves by pushing on the next, so any O within 3 Å of it may make that move. But where the spare's own place moves no more than 1.5 Å, it's called a rearrangement, and isn't ranked among the ion's hops. A peroxide's paths were searched without spin, so a lower one on which its two holes part would be missed. A hop's barrier is r²SCAN's highest saddle over the start, with no zero-point energy or correction for images. Where it has several, those within 0.1 eV of that one were tested too, and some lower ones, as where its prefactor is large. So was every saddle at which a peroxide's bond is over 1.6 Å long, or shared with a third O, as the hybrids raise those. Its rate adds the waiting time over any of them that lengthens the wait by a quarter or more in some method. An untested one may still be the slowest. A rate is along that one way, and counts no time in any minimum but the start. A hop's end may fall further. A single hop may be undone, so these aren't the activation energies of diffusion. Climbing-image nudged elastic bands (NEBs) ran towards the likeliest neighbouring minima. A saddle was sought at each hump, and any that converged was relaxed down both sides, until saddles, or NEBs with no hump, joined the two ends, or a few rounds had run. The lowest hops found are given, with each sort of end in turn. Rates are from harmonic transition-state theory with quantum modes and no thermal expansion, times Skodje and Truhlar's tunnelling factor for a parabolic barrier. A prefactor is one saddle's rate divided by exp(−barrier/kT), so it includes the zero-point energy, which the barrier leaves out. Every method's rate has r²SCAN's prefactor, in which any other mode within 15 cm⁻¹ of zero counts as 15. The modes are the whole cell's, at the lower cutoff. Structures and charges are r²SCAN's. A way that was still unjoined after a few rounds of NEBs was dropped, unless those put it under every joined hop, in which case more were run. In, Ga and Zn count as bonded to O, F or N within 2.65, 2.35 and 2.5 Å, and to Cl within 0.35 more. Two anions are bonded within 2.1 Å, or 2.3 with Cl. A metal's count of O leaves out an added O₂. Its bond to O is broken or made if it passes that length by 0.15 Å on both sides.", "film's_making": "The film is modelled by 7 cubic, periodic and stoichiometric cells of 150 atoms, with no surface and no hydrogen of their own. A learned potential cooled each from a melt, at 30 K/ps from 1,900 to 700 K, at no pressure. Most compositions were cooled more slowly, but those like this one then tend to crystallise. 1 more of this film's cells was dropped for beginning to crystallise. r²SCAN relaxed the cells to zero pressure, though a cube keeps a shear stress of about 1 GPa, and aged them: it put a vacancy (neutral, and +2) or a proton at each O, or a hydride beside each metal atom, relaxed, undid that and relaxed again, and kept any form that was over 0.04 eV lower with no O–O or metal–metal bond. A wider search can still find lower ones. A sputtered or ALD film isn't made so, and its structure may differ.", "known_errors": "At 14 sites of seven such defects in two compositions, r²SCAN's search was repeated with about twice the starts and paths. Two, of F and Cl in an O's place, found lower starts and hadn't ended. Of the others' 14 lowest barriers, eight stayed within 0.05 eV, and six fell, by 3 to 23%, so a lower hop is often missed. Converged again in cells four times as large, in r²SCAN at the lower cutoff, 13 barriers moved by 0.06 eV (root mean square; 4% of their mean), and one of them by about 20%. Another, which moves 26 atoms, didn't converge there. At the same structures, 94 r²SCAN barriers, none of them O₂'s, differed in VASP by 0.05 eV (root mean square; 4% of their mean), and the oxide ion's by 9%. Against the RPA at the same structures, 131 barriers of F, Cl, N₂ and the oxide ion differed by 8% in r²SCAN, 4% in HSE06, 5% in DD-PBE0 and 14% in HISS (root mean squares, over their mean of 1.3 eV). But 31 of a peroxide were on average 5% under the RPA's in r²SCAN, and 28% over it in HSE06, 33% in DD-PBE0 and 55% in HISS. These defects' prefactors weren't tested, and nor was the harmonic approximation.", "lab_check": "We know of no measured barrier or rate that is surely this defect's, so these values are unchecked.", "cell": {"atoms": "Ga12 Zn60 O78", "side_Å": 12.34, "film's_density_g/cm³": 5.27}, "site": "cell 5, site 116, an O that was chosen at random, apart from its cell's others", "charges": [{"charge": "−2", "start": {"it_is": "an oxide ion", "its_anions": [{"atom": "O", "its_metals_(and_how_many_O_each_has)": "Zn at 2.00 Å (4 O), Zn at 2.06 Å (5 O), Zn at 2.17 Å (5 O), Zn at 2.27 Å (5 O), Zn at 2.44 Å (5 O)", "Bader_charge_e": -1.31}]}, "other_charges'_lowest_forms,_with_electrons_at_the_conduction_edge": {"0": {"away_Å": 4.8, "over_this_start,_with_that_move_but_no_barrier_eV": {"r²SCAN": 2.17, "HSE06": 2.59, "DD-PBE0": 3.51, "HISS": 3.42, "HSE06, relaxed": 2.6}}, "−1": {"away_Å": 0.3, "over_this_start,_with_that_move_but_no_barrier_eV": {"r²SCAN": 0.87, "HSE06": 1.51, "DD-PBE0": 2.0, "HISS": 1.95, "HSE06, relaxed": 1.4}}}, "search": "43 relaxations at neighbouring places, 29 NEBs and 30 saddles, some of which may be the same", "hops": [{"hop": "the spare oxide ion moves on", "the_spare's_place_moves,_whichever_O_takes_it,_by_Å": 5.07, "saddles_on_the_way": 2, "film's_change": {"furthest_move": "O by 2.43 Å", "move_over_0.5_Å": "4 O and 3 Zn", "bonds_broken": "1 Ga–O and 7 Zn–O", "bonds_made": "2 Ga–O and 6 Zn–O"}, "saddle": {"its_unstable_mode_moves_most": "O", "moving_O's_metals": "Ga at 1.82 Å (4 O), Zn at 1.98 Å (4 O), Zn at 2.28 Å (5 O)", "atoms_within_3.5_Å_of_the_moving_O_xyz": "O 0.00 0.00 0.00; Ga 1.74 0.32 -0.42; Zn -0.24 0.18 1.96; Zn -2.08 -0.91 0.20; Zn 0.13 -1.79 -1.82; O 2.09 -1.23 -1.46; O -2.16 0.19 1.85; O -1.86 -1.25 -1.78; O 2.67 0.73 1.14; Zn 0.07 2.02 -2.30; O 1.89 1.63 -1.79; O 0.58 -1.65 2.53; O -1.52 -2.65 1.04; Zn 0.32 -3.15 0.83", "imaginary_wavenumber_cm⁻¹": 46}, "end": {"it_is": "an oxide ion", "its_anions": [{"atom": "O", "its_metals_(and_how_many_O_each_has)": "Ga at 1.84 Å (4 O), Zn at 2.10 Å (4 O), Zn at 2.15 Å (4 O), Zn at 2.21 Å (4 O)", "Bader_charge_e": -1.31}]}, "end_over_the_start_eV": {"r²SCAN": 0.04, "HSE06": 0.05, "DD-PBE0": 0.08, "HISS": 0.17, "HSE06, relaxed": 0.05}, "barrier_eV": {"r²SCAN": 0.63, "HSE06": 0.67, "DD-PBE0": 0.74, "HISS": 0.95}, "barrier's_range_across_methods": {"eV": 0.32, "percent_of_their_mean": 43}, "zero-point_change_eV": -0.08, "other_saddles_that_slow_it": [{"over_r²SCAN's_highest_eV": {"r²SCAN": -0.07, "HSE06": -0.07, "DD-PBE0": -0.1, "HISS": -0.18}, "imaginary_wavenumber_cm⁻¹": 110, "zero-point_change_eV": -0.05, "prefactor_THz": {"100 °C": 9.0, "250 °C": 7.1, "400 °C": 6.4}}], "rates": {"100 °C": {"prefactor_THz": 33.0, "log10_of_the_rate_per_second": {"r²SCAN": 4.9, "HSE06": 4.3, "DD-PBE0": 3.5, "HISS": 0.7}, "range_in_decades": 4.2}, "250 °C": {"prefactor_THz": 23.0, "log10_of_the_rate_per_second": {"r²SCAN": 7.1, "HSE06": 6.7, "DD-PBE0": 6.1, "HISS": 4.2}, "range_in_decades": 2.9}, "400 °C": {"prefactor_THz": 20.0, "log10_of_the_rate_per_second": {"r²SCAN": 8.3, "HSE06": 8.0, "DD-PBE0": 7.6, "HISS": 6.1}, "range_in_decades": 2.2}}, "notes": ["At the saddle, a run in relaxed HSE06 failed.", "Its rates count the other saddle given too, while the barrier and the prefactor beside them are those of r²SCAN's highest alone. A height over it is from single points at both saddles, as the search left them, with spin tested only at a narrow gap."]}, {"hop": "the spare oxide ion moves on", "the_spare's_place_moves,_whichever_O_takes_it,_by_Å": 4.64, "saddles_on_the_way": 2, "film's_change": {"furthest_move": "O by 1.89 Å", "move_over_0.5_Å": "5 O and 4 Zn", "bonds_broken": "9 Zn–O", "bonds_made": "1 Ga–O and 6 Zn–O"}, "saddle": {"its_unstable_mode_moves_most": "O", "moving_O's_metals": "Zn at 1.87 Å (4 O), Zn at 1.88 Å (4 O), Zn at 2.05 Å (5 O)", "atoms_within_3.5_Å_of_the_moving_O_xyz": "O 0.00 0.00 0.00; Zn 0.30 1.84 -0.05; Zn 0.52 -1.31 -1.24; Zn -1.54 -1.02 0.90; O -1.05 -2.37 -0.61; O -0.54 -0.70 2.59; Zn 1.39 -1.11 2.29; Zn -2.42 -0.14 -1.68; Zn -0.39 1.36 2.60; O -1.25 2.45 1.07; O 1.68 -0.10 -2.44; O 1.50 2.00 1.66; O -3.05 0.01 0.18; O 1.21 2.75 -1.49; O -1.38 0.86 -2.97; Zn -0.04 -3.37 0.68; Ga 2.48 1.49 -1.88; O 1.53 -2.77 1.39", "imaginary_wavenumber_cm⁻¹": 86}, "end": {"it_is": "an oxide ion", "its_anions": [{"atom": "O", "its_metals_(and_how_many_O_each_has)": "Zn at 1.94 Å (4 O), Zn at 1.96 Å (3 O), Zn at 2.03 Å (4 O), Zn at 2.17 Å (4 O)", "Bader_charge_e": -1.29}]}, "end_over_the_start_eV": {"r²SCAN": 0.61, "HSE06": 0.63, "DD-PBE0": 0.64, "HISS": 0.66, "HSE06, relaxed": 0.62}, "barrier_eV": {"r²SCAN": 0.85, "HSE06": 0.9, "DD-PBE0": 0.94, "HISS": 1.03, "HSE06, relaxed": 0.91}, "barrier's_range_across_methods": {"eV": 0.18, "percent_of_their_mean": 19}, "zero-point_change_eV": -0.02, "rates": {"100 °C": {"prefactor_THz": 11.0, "log10_of_the_rate_per_second": {"r²SCAN": 1.6, "HSE06": 0.8, "DD-PBE0": 0.3, "HISS": -0.8, "HSE06, relaxed": 0.8}, "range_in_decades": 2.4}, "250 °C": {"prefactor_THz": 9.8, "log10_of_the_rate_per_second": {"r²SCAN": 4.8, "HSE06": 4.3, "DD-PBE0": 3.9, "HISS": 3.1, "HSE06, relaxed": 4.3}, "range_in_decades": 1.7}, "400 °C": {"prefactor_THz": 9.5, "log10_of_the_rate_per_second": {"r²SCAN": 6.6, "HSE06": 6.2, "DD-PBE0": 5.9, "HISS": 5.3, "HSE06, relaxed": 6.2}, "range_in_decades": 1.3}}}], "barriers_of_the_other_hops_that_were_found,_in_r²SCAN_at_the_lower_cutoff_eV": [0.99, 1.25, 1.38], "notes": ["While its hops were searched, it settled 0.09 eV under the first search's lowest form, in r²SCAN, and they start from there."]}, {"charge": "0", "start": {"it_is": "a peroxide ion", "bonds": ["O–O at 1.488 Å"], "its_anions": [{"atom": "O", "its_metals_(and_how_many_O_each_has)": "Ga at 1.93 Å (4 O), Zn at 2.03 Å (4 O), Zn at 2.18 Å (4 O)", "Bader_charge_e": -0.78}, {"atom": "O", "its_metals_(and_how_many_O_each_has)": "Zn at 2.07 Å (4 O), Ga at 2.25 Å (5 O)", "Bader_charge_e": -0.66}]}, "other_charges'_lowest_forms,_with_electrons_at_the_conduction_edge": {"−1": {"away_Å": 4.6, "over_this_start,_with_that_move_but_no_barrier_eV": {"r²SCAN": -1.3, "HSE06": -1.09, "DD-PBE0": -1.51, "HISS": -1.46, "HSE06, relaxed": -1.2}}, "−2": {"away_Å": 4.8, "over_this_start,_with_that_move_but_no_barrier_eV": {"r²SCAN": -2.17, "HSE06": -2.59, "DD-PBE0": -3.51, "HISS": -3.42, "HSE06, relaxed": -2.6}}}, "search": "36 relaxations at neighbouring places, 18 NEBs and 19 saddles, some of which may be the same", "hops": [{"hop": "the O–O bond passes to another pair of O", "saddles_on_the_way": 1, "film's_change": {"furthest_move": "O by 2.27 Å", "move_over_0.5_Å": "1 O and 1 Zn", "bonds_broken": "2 Zn–O", "bonds_made": "1 Zn–O"}, "saddle": {"its_unstable_mode_moves_most": "O", "bonds": ["O–O at 1.926 Å", "O–O at 2.006 Å"], "its_anions": [{"atom": "O", "its_metals_(and_how_many_O_each_has)": "Ga at 1.94 Å (5 O), Zn at 1.99 Å (4 O), Zn at 2.15 Å (5 O)", "Bader_charge_e": -0.99}, {"atom": "O", "its_metals_(and_how_many_O_each_has)": "Ga at 1.85 Å (4 O), Zn at 1.92 Å (4 O), Zn at 2.03 Å (4 O)", "Bader_charge_e": -1.11}, {"atom": "O", "its_metals_(and_how_many_O_each_has)": "Ga at 1.94 Å (5 O), Zn at 2.00 Å (5 O)", "Bader_charge_e": -0.71}], "moving_O's_metals": "Ga at 1.94 Å (5 O), Zn at 2.00 Å (5 O)", "atoms_within_3.5_Å_of_the_moving_O_xyz": "O 0.00 0.00 0.00; O 0.94 -1.15 -1.23; Ga 0.00 0.41 -1.90; Zn 0.01 -1.92 0.55; O -1.33 1.03 1.09; Zn -0.52 2.65 0.17; O -0.66 2.26 -1.70; Zn -0.98 0.15 2.75; Zn 2.23 -0.03 1.91; O -1.63 -0.15 -2.51; O 1.73 -1.91 1.62; O -1.02 -1.77 2.54; O 0.89 0.69 3.17; O 1.04 3.01 1.19; O 3.28 0.93 0.60", "imaginary_wavenumber_cm⁻¹": 243}, "end": {"it_is": "a peroxide ion", "bonds": ["O–O at 1.509 Å"], "its_anions": [{"atom": "O", "its_metals_(and_how_many_O_each_has)": "Zn at 1.99 Å (4 O), Zn at 2.04 Å (4 O)", "Bader_charge_e": -0.71}, {"atom": "O", "its_metals_(and_how_many_O_each_has)": "Ga at 1.84 Å (4 O)", "Bader_charge_e": -0.71}]}, "end_over_the_start_eV": {"r²SCAN": -0.21, "HSE06": -0.25, "DD-PBE0": -0.28, "HISS": -0.31, "HSE06, relaxed": -0.25}, "barrier_eV": {"r²SCAN": 0.52, "HSE06": 0.93, "DD-PBE0": 1.01, "HISS": 1.23, "HSE06, relaxed": 0.92}, "barrier's_range_across_methods": {"eV": 0.72, "percent_of_their_mean": 78}, "zero-point_change_eV": -0.04, "rates": {"100 °C": {"prefactor_THz": 10.0, "log10_of_the_rate_per_second": {"r²SCAN": 6.0, "HSE06": 0.4, "DD-PBE0": -0.7, "HISS": -3.7, "HSE06, relaxed": 0.6}, "range_in_decades": 9.7}, "250 °C": {"prefactor_THz": 8.3, "log10_of_the_rate_per_second": {"r²SCAN": 7.9, "HSE06": 3.9, "DD-PBE0": 3.2, "HISS": 1.0, "HSE06, relaxed": 4.1}, "range_in_decades": 6.9}, "400 °C": {"prefactor_THz": 7.6, "log10_of_the_rate_per_second": {"r²SCAN": 9.0, "HSE06": 5.9, "DD-PBE0": 5.3, "HISS": 3.6, "HSE06, relaxed": 6.0}, "range_in_decades": 5.4}}}], "barriers_of_the_other_hops_that_were_found,_in_r²SCAN_at_the_lower_cutoff_eV": [1.05, 1.11, 1.25, 1.89], "notes": ["r²SCAN's search also met a minimum 0.21 eV under the start, with the defect 2.7 Å away and 2 of the atoms moved by over 0.5 Å.", "In r²SCAN, HSE06, DD-PBE0, HISS and relaxed HSE06, another charge's lowest form lies under the top of every hop that was found, so it may sooner change its charge in a film that has free electrons. Doing so in place may take more."]}], "note_on_the_runs": "A run of rough relaxations has up to four, with the time of all and the steps of the longest.", "run_times": ["rough r²SCAN relaxations of a search, in our DFT code, 21 runs (151 atoms): 288 to 1,651 s each on 4 vCPUs (AMD EPYC, AMD EPYC 9755, Intel Xeon).", "rough r²SCAN bands, with their saddles and descents, in our DFT code, 47 runs (151 atoms): 154 to 4,010 s each on 4 vCPUs (AMD EPYC, AMD EPYC 9755, Intel Xeon).", "r²SCAN saddle search and single point, in our DFT code, 3 runs (151 atoms): 236 to 718 s each on 8 vCPUs (Intel Xeon).", "single points in HSE06, DD-PBE0, HISS, with the search for lower states, in our DFT code, 6 runs (151 atoms): 34 to 35 s each on one H100.", "r²SCAN relaxation and single point, in our DFT code, 3 runs (151 atoms): 203 to 415 s each on 8 vCPUs (Intel Xeon).", "HSE06 relaxation and single point, in our DFT code, 3 runs (151 atoms): 19 s each on one H100.", "the whole cell's rough r²SCAN force constants, by finite differences, in our DFT code, 6 runs (151 atoms): 129 to 147 s each on one H100.", "HSE06 saddle search and single point, in our DFT code, 2 runs (151 atoms): 21 to 25 s each on one H100.", "single points in r²SCAN, HSE06, DD-PBE0, HISS, with the search for lower states, in our DFT code, 2 runs (151 atoms): 42 s each on one H100."]}